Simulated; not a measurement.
{"formula": "NH4FrF2", "space_group": "Pnma", "property": "Bader charges", "method": {"name": "r²SCAN, with Bader's analysis of the density", "program": "our DFT code", "known_error": "In our tests on over 100 crystals, our DFT code's and VASP's mean charges of an element differed by 0.01 e in the median, and by about 0.3 e at most, in perchlorates, where our DFT code's match a calculation with all the electrons."}, "notes": ["A Bader charge is not an oxidation state: in a salt it's usually smaller, and in an alloy it also counts how the atoms share the space.", "Our own script averages the atoms' charges, and gives any maximum of the density on a bond between two like atoms of a non-metal or metalloid to those atoms.", "The values leave out spin–orbit coupling.", "The remaining notes are on the crystal's structure and ground state.", "Nearly all the compounds of Fr from which the hull is built are copies of like elements' compounds, so a missing competing phase is likelier than usual.", "The gap in r²SCAN is typically 20 to 30% too narrow, by our tests.", "With spin–orbit coupling a gap in r²SCAN is usually too narrow, so it needn't be nearer the real one than the gap without."], "values": {"mean_charges_e": {"Fr": 0.93, "N": -1.3, "H": 0.52, "F": -0.86}, "mean_basin_volumes_Å3": {"Fr": 40.9, "N": 17.6, "H": 2.3, "F": 18.0}}, "structure": {"cell": {"a": 7.297, "b": 4.224, "c": 13.788}, "sites": [["Fr", "4c", 0.1156, 0.25, 0.1422], ["N", "4c", 0.3534, 0.25, 0.8901], ["H", "4c", 0.2601, 0.25, 0.8321], ["H", "4c", 0.482, 0.25, 0.8585], ["H", "8d", 0.1702, 0.5479, 0.4323], ["F", "4c", 0.1301, 0.25, 0.7395], ["F", "4c", 0.2521, 0.25, 0.4931]], "relaxed_in": "r²SCAN", "starting_structure": "a guess, made by putting other elements into another crystal's structure, with its cell estimated from like compounds, by learned potentials and a fit to DFT's volumes"}, "ground_state": {"method": "r²SCAN", "program": "our DFT code", "energy_above_hull_meV_per_atom": 0, "magnetic_order": "none"}, "notes_on_the_results": {"notes": ["The basins leave out 2% of the cell, where the density is under 0.001 electrons per bohr³."]}, "run_times": {"this_property": ["Our DFT code, r²SCAN single point with Bader charges (32 atoms, 135 k-points): 13 s on 16 vCPUs (AMD EPYC)."]}}